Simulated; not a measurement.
{"formula": "Rb2AgCmBr6", "space_group": "Fm-3m", "property": "magnetic ground state among collinear orders", "method": {"name": "r²SCAN+rVV10", "program": "dft", "known_error": "On compounds of Ce, Yb and the actinides in our tests, it told rightly whether a magnet has a net moment or is an antiferromagnet in 29 of 41, and gave moments to 30 of 43 that have no magnetic order."}, "notes": ["The moments are spins alone, and a site's is that within a sphere whose radius is about 0.4 of its atom's shortest bond.", "The values with spin–orbit coupling rest on a further run, with no atom moved and the spins started along c. All the others leave it out.", "Nearly all the compounds of Cm from which the hull is built are copies of like elements' compounds, so a missing competing phase is likelier than usual.", "The gap of a halide in r²SCAN+rVV10 is typically 25 to 35% too narrow, by our tests.", "With spin–orbit coupling a gap in r²SCAN+rVV10 is usually too narrow, so it needn't be nearer the real one than the gap without."], "caution": "Some of these results are doubtful; see the notes after them.", "values": {"magnetic_order": "antiferromagnetic", "kind_of_order_is_decided_in_this_method": false, "net_moment_μB_per_formula_unit": 0.0, "site_moments_μB": {"Cm": [6.71, -6.71]}, "with_spin_orbit": {"sizes_of_spin_moments_μB": {"Cm": 6.54}}, "without_it_on_the_same_k_points": {"sizes_of_spin_moments_μB": {"Cm": 6.71}}, "list_of_orders": [{"order": "the ground state's order (spins opposed in 2/3 of the Cm–Cm pairs at 7.93 Å)", "energy_meV_per_magnetic_atom": -1.0}, {"order": "spins opposed in half of the Cm–Cm pairs at 7.93 Å", "energy_meV_per_magnetic_atom": -0.5}, {"order": "parallel spins", "energy_meV_per_magnetic_atom": 0}]}, "structure": {"cell": {"a": 11.208}, "sites": [["Rb", "8c", 0.25, 0.25, 0.25], ["Ag", "4a", 0, 0, 0], ["Cm", "4b", 0.5, 0.5, 0.5], ["Br", "24e", 0.2486, 0, 0]], "relaxed_in": "r²SCAN+rVV10", "starting_structure": "a guess, made by putting other elements into another crystal's structure, with its cell estimated from like compounds, by learned potentials and a fit to DFT's volumes"}, "ground_state": {"method": "r²SCAN+rVV10", "program": "dft", "energy_above_hull_meV_per_atom": 60}, "notes_on_the_results": {"notes": ["By their coarse meshes of k-points, the list's energies can be several meV off.", "The magnetic order is undecided, since the lowest states are too close to rank with confidence. One of them has a net moment of 7.0 μB per formula unit, and the values are for another. Spins are opposed in 2/3 of the Cm–Cm pairs at 7.93 Å and in none at 11.21 Å. The spins form alternating (100) layers, 5.6 Å apart. With its spins parallel, the net moment is 7.00 μB per formula unit, which counts the spin outside the spheres too. The spins lie 7.9 Å or more apart and hardly couple, so they would be paramagnetic at all but the lowest temperatures.", "This is the lowest state found from three collinear starts. The list's distances and energies, per Cm, are from rougher runs with fewer k-points, on the structure relaxed from parallel spins. With the full k-points, and relaxed only where that promised a gain, this state lies 0.4 meV per Cm below parallel spins. Relaxing this order promised next to no gain, so its structure is the one to which the parallel start relaxed. In the rougher runs, an opposed order at −0.5 meV per Cm has a gap in r²SCAN+rVV10 that is 0.12 eV wider than parallel spins'."]}}